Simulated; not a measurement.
{"formula": "CoVTe4", "space_group": "Pmn2_1", "property": "orbital make-up of the electronic states", "method": {"name": "r²SCAN+rVV10, with Löwdin's projections of the states", "program": "our DFT code", "known_error": "In our tests on 61 crystals, our DFT code and VASP agreed within 0.05 eV on a centre and 1 point on a share nine times in ten, but another choice of orbitals often changes a share by 10 to 60% of itself, and typically moves a centre by 0.1 eV, or by 0.3 for an early metal's d and 0.7 for a metal's p."}, "notes": ["Our DFT code projects the states on free atoms' orbitals, made orthogonal by Löwdin's method, and our own script averages over energy, so counts and shares are approximate.", "A shell's centre is the mean energy of the middle 80% of its filled states, over all its element's atoms, and its marks are the means around their 10% and 90% points. Its count includes its share of the bonds, so a formally empty shell has one too.", "Energies are from the Fermi level, and states are counted down to −12 eV, or −17 for V 3d, Te 5s and Te 5p. A shell may have gaps between its marks, so its centre is a mean and needn't be a level. Weight in a distant band can pull a mark far out, and the centre too.", "Densities of states are of both spins, and are converged to about 5%, except beside narrow peaks and in dips. Those at the Fermi level are averaged over about 0.1 eV, so beside a steep edge they take in its tail.", "The rest of the states lies in shells that aren't named, such as most elements' outer s, or in no orbital, as between the atoms. Most metals' empty p shells aren't projected on, so their neighbours' counts and shares take in part of that weight.", "These states are calculated without spin–orbit coupling, which would split Te 5p.", "The remaining notes are on the crystal's structure and ground state.", "A non-collinear magnetic order, of which none was calculated, may be lower.", "r²SCAN+rVV10 can give a metal moments that are too large, or that the real one lacks, and can choose the wrong order."], "caution": "The crystal's structure or ground state is in some doubt; see the notes after the results.", "structure": {"cell": {"a": 3.719, "b": 12.384, "c": 12.742}, "sites": [["Co", "2a", 0, 0.0362, 0], ["Co", "2a", 0, 0.2426, 0.4919], ["V", "2a", 0, 0.5522, 0.0015], ["V", "2a", 0, 0.7566, 0.4931], ["Te", "2a", 0, 0.0579, 0.3991], ["Te", "2a", 0, 0.1801, 0.8568], ["Te", "2a", 0, 0.3562, 0.1101], ["Te", "2a", 0, 0.3849, 0.6372], ["Te", "2a", 0, 0.5599, 0.3877], ["Te", "2a", 0, 0.7011, 0.8616], ["Te", "2a", 0, 0.8519, 0.0921], ["Te", "2a", 0, 0.9083, 0.6308]], "relaxed_in": "r²SCAN+rVV10", "starting_structure": "a guess, made by putting other elements into a known structure and scaling its cell"}, "values": {"filled_shells": {"Co 3d": {"electrons_per_atom": 8.0, "centre_eV": -1.87, "lower_mark_eV": -3.7, "upper_mark_eV": -0.9}, "V 3d": {"electrons_per_atom": 3.9, "centre_eV": -1.7, "lower_mark_eV": -4.5, "upper_mark_eV": -0.3}, "Te 5s": {"electrons_per_atom": 1.9, "centre_eV": -11.36, "lower_mark_eV": -12.7, "upper_mark_eV": -7.7}, "Te 5p": {"electrons_per_atom": 4.2, "centre_eV": -3.08, "lower_mark_eV": -5.4, "upper_mark_eV": -0.9}}, "states_at_the_fermi_level_per_eV_per_atom": 0.31, "mean_states_per_eV_per_atom_in_ranges_from_the_fermi_level": {"−1.5 to 0 eV": 0.96, "−0.3 to 0 eV": 0.52, "0 to 0.3 eV": 0.27, "0 to 1.5 eV": 0.57}, "shares_at_the_fermi_level_percent": {"Te 5p": 49, "V 3d": 36, "Co 3d": 11, "Te 5s": 2, "the rest": 3}, "states_at_the_fermi_level_per_eV_per_atom_of_its_element": {"Co 3d": 0.2, "V 3d": 0.67, "Te 5s": 0.007, "Te 5p": 0.22}}, "ground_state": {"method": "r²SCAN+rVV10", "program": "our DFT code", "energy_above_hull_meV_per_atom": 72, "magnetic_order": "ferrimagnetic", "kind_of_order_is_decided_in_this_method": false}, "notes_on_the_results": {"notes": ["Within 1.5 eV of the Fermi level the density of states, per eV and atom and averaged over about 0.1 eV, is highest (1.58) at −1.05 eV. Within 1.5 eV of the Fermi level it is lowest (0.26) at +0.20 eV.", "The remaining notes are on the crystal's structure and ground state.", "The magnetic order is undecided, since the lowest states are too close to rank with confidence."]}, "run_times": {"this_property": ["Our DFT code, r²SCAN+rVV10 single point with density of states (24 atoms, 90 k-points, 648-point k-mesh for the density of states, spin-polarised): 15 min on 16 vCPUs (Intel Xeon)."]}}